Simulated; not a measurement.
{"formula": "SrPd(PO4)2", "space_group": "C2/c", "property": "phonon spectrum", "method": {"name": "harmonic phonons by finite displacements in r²SCAN", "program": "The DFT code for the forces and phonopy 4.13 for the interpolation, with our own scripts for the force constants and sums", "known_error": "In our tests of r²SCAN on insulators without moments, the highest optical frequency at Γ, without any longitudinal shift, was typically 1.3% from the measured one (91 crystals) and the entropy at 298 K 1.2% (62), with nine in ten within about 6 and 4%, but one soft polar mode was 30% too low."}, "notes": ["The force constants are from frozen waves at 6 distinct wavevectors, on a superlattice that is at least 10 Å across.", "The LO–TO splitting is from Born charges and ε∞ found by perturbation theory with r²SCAN.", "The sums over the modes are given whether or not the crystal survives to each temperature, and leave out anharmonicity and thermal expansion.", "An instability between the calculated wavevectors could be missed, as could a weak one to a uniform strain.", "The Debye temperature is that of a Debye spectrum with the same mean frequency, and can lie far from the usual one, which rests on the sound waves.", "The dispersion's lines are in the reciprocal axes of the conventional cell, and run from Γ up to the wave that doubles the primitive cell. A point with * is interpolated, which is least sure for the lowest branches, and can make a real mode imaginary. At ζ = 0 the longitudinal modes have their shift for that direction.", "Wavevectors q are in the reciprocal axes of the conventional cell.", "The remaining notes are on the crystal's structure and ground state.", "In our tests on compounds of Rh, Ir, Pd, Pt or Au with oxygen or a halogen, the gap in r²SCAN was typically 30 to 50% narrower than HSE06's, which may itself be too wide."], "structure": {"cell": {"a": 16.363, "b": 5.175, "c": 7.976, "beta": 115.53}, "sites": [["Sr", "4e", 0, 0.685, 0.25], ["Pd", "4c", 0.25, 0.25, 0], ["P", "8f", 0.1473, 0.2401, 0.2645], ["O", "8f", 0.0548, 0.2784, 0.1062], ["O", "8f", 0.1429, 0.022, 0.8601], ["O", "8f", 0.1603, 0.4607, 0.4089], ["O", "8f", 0.2305, 0.2344, 0.2252]], "relaxed_in": "r²SCAN", "starting_structure": "a guess, made by putting other elements into another crystal's structure, and relaxing or resizing it with learned potentials"}, "values": {"has_imaginary_modes": false, "highest_frequency_cm-1": 1190, "optical_frequencies_at_gamma_cm-1": [75, 99, 107, 118, 121, 126, 134, 147, 156, 161, 166, 170, 172, 173, 175, 196, 216, 218, 221, 227, 231, 252, 261, 267, 305, 310, 321, 328, 338, 346, 364, 372, 398, 406, 411, 427, 458, 460, 484, 491, 495, 522, 522, 544, 545, 554, 563, 577, 577, 632, 637, 667, 697, 872, 876, 915, 926, 932, 935, 950, 950, 1002, 1004, 1054, 1093, 1106, 1116, 1168, 1186], "frequencies_at_zone_boundary_cm-1": {"q = (1, 0, 0)": [54, 71, 77, 83, 88, 93, 99, 129, 131, 132, 138, 150, 154, 161, 168, 176, 190, 191, 196, 219, 225, 226, 226, 229, 245, 250, 270, 304, 312, 326, 329, 348, 353, 359, 363, 398, 409, 418, 426, 457, 467, 484, 487, 498, 520, 522, 542, 546, 553, 561, 578, 579, 636, 643, 680, 690, 873, 876, 922, 928, 932, 935, 950, 950, 1002, 1006, 1054, 1085, 1131, 1163, 1164, 1187], "q = (0, 0, 1/2)": [59, 59, 74, 74, 108, 108, 111, 111, 123, 123, 150, 150, 153, 153, 170, 170, 182, 182, 210, 210, 215, 215, 234, 234, 252, 252, 296, 296, 313, 313, 332, 332, 365, 365, 383, 383, 419, 419, 429, 429, 476, 476, 488, 488, 530, 530, 531, 531, 561, 561, 578, 578, 650, 650, 675, 675, 874, 874, 931, 931, 937, 937, 950, 950, 1031, 1031, 1093, 1093, 1116, 1116, 1175, 1175], "q = (1/2, 1/2, 0)": [66, 85, 91, 104, 108, 109, 127, 127, 135, 142, 154, 161, 162, 173, 192, 195, 207, 209, 216, 218, 254, 257, 261, 264, 273, 276, 277, 278, 287, 291, 305, 309, 356, 362, 368, 370, 400, 402, 408, 409, 479, 480, 491, 491, 536, 538, 539, 542, 556, 557, 598, 599, 650, 652, 653, 655, 886, 887, 920, 920, 936, 937, 994, 994, 1011, 1012, 1053, 1060, 1120, 1130, 1164, 1170], "q = (1, 0, 1/2)": [67, 67, 78, 78, 93, 93, 106, 106, 123, 123, 150, 150, 159, 159, 173, 173, 185, 185, 193, 193, 220, 220, 236, 236, 258, 258, 295, 295, 312, 312, 329, 329, 363, 363, 385, 385, 414, 414, 435, 435, 472, 472, 489, 489, 530, 530, 533, 533, 560, 560, 576, 576, 657, 657, 677, 677, 874, 874, 926, 926, 936, 936, 950, 950, 1031, 1031, 1064, 1064, 1145, 1145, 1176, 1176], "q = (1/2, 1/2, 1/2)": [76, 83, 90, 95, 110, 116, 126, 135, 136, 138, 150, 153, 178, 185, 185, 188, 206, 218, 219, 227, 238, 241, 264, 267, 270, 275, 276, 278, 289, 294, 310, 313, 343, 348, 378, 380, 389, 389, 428, 429, 475, 476, 495, 497, 518, 520, 547, 557, 557, 559, 595, 603, 628, 631, 668, 671, 885, 888, 916, 919, 932, 933, 986, 992, 1006, 1007, 1059, 1072, 1121, 1132, 1162, 1169]}, "dispersion_cm-1": {"(ζ, 0, 0)": {"ζ = 0": [0, 0, 0, 75, 99, 107, 118, 121, 126, 134, 147, 156, 161, 166, 170, 172, 174, 196, 213, 216, 219, 221, 227, 231, 252, 261, 267, 307, 310, 321, 330, 338, 348, 364, 372, 398, 406, 411, 427, 458, 465, 484, 491, 497, 522, 523, 544, 545, 554, 563, 577, 577, 632, 637, 679, 697, 872, 876, 920, 926, 932, 935, 950, 950, 1002, 1004, 1054, 1093, 1116, 1165, 1168, 1186], "ζ = 1/2*": [28, 42, 58, 81, 94, 97, 108, 124, 130, 138, 146, 151, 158, 165, 165, 174, 186, 193, 199, 215, 223, 227, 228, 231, 249, 255, 268, 307, 310, 324, 329, 343, 350, 361, 368, 398, 408, 414, 427, 457, 466, 484, 489, 497, 521, 522, 543, 546, 553, 562, 577, 578, 637, 637, 680, 694, 872, 876, 921, 927, 932, 935, 950, 950, 1002, 1005, 1054, 1088, 1124, 1164, 1166, 1186], "ζ = 1": [54, 71, 77, 83, 88, 93, 99, 129, 131, 132, 138, 150, 154, 161, 168, 176, 190, 191, 196, 219, 225, 226, 226, 229, 245, 250, 270, 304, 312, 326, 329, 348, 353, 359, 363, 398, 409, 418, 426, 457, 467, 484, 487, 498, 520, 522, 542, 546, 553, 561, 578, 579, 636, 643, 680, 690, 873, 876, 922, 928, 932, 935, 950, 950, 1002, 1006, 1054, 1085, 1131, 1163, 1164, 1187]}, "(0, ζ, 0)": {"ζ = 0": [0, 0, 0, 75, 99, 118, 118, 121, 126, 134, 147, 156, 161, 166, 170, 173, 174, 175, 196, 218, 218, 221, 227, 231, 252, 261, 267, 305, 310, 328, 338, 346, 348, 364, 375, 398, 406, 411, 435, 458, 460, 484, 495, 503, 522, 523, 544, 545, 554, 563, 577, 579, 632, 637, 667, 697, 876, 915, 925, 932, 935, 950, 950, 1002, 1003, 1024, 1054, 1093, 1106, 1116, 1168, 1186], "ζ = 1/2*": [71, 76, 95, 105, 106, 111, 123, 133, 133, 140, 155, 161, 164, 172, 191, 196, 205, 213, 216, 217, 255, 256, 261, 263, 272, 276, 276, 280, 286, 293, 306, 308, 357, 361, 367, 371, 401, 401, 408, 409, 479, 481, 491, 491, 535, 538, 538, 542, 553, 562, 593, 602, 649, 652, 653, 655, 885, 888, 919, 921, 935, 938, 989, 998, 1009, 1014, 1053, 1060, 1117, 1132, 1164, 1170], "ζ = 1": [54, 71, 77, 83, 88, 93, 99, 129, 131, 132, 138, 150, 154, 161, 168, 176, 190, 191, 196, 219, 225, 226, 226, 229, 245, 250, 270, 304, 312, 326, 329, 348, 353, 359, 363, 398, 409, 418, 426, 457, 467, 484, 487, 498, 520, 522, 542, 546, 553, 561, 578, 579, 636, 643, 680, 690, 873, 876, 922, 928, 932, 935, 950, 950, 1002, 1006, 1054, 1085, 1131, 1163, 1164, 1187]}, "(0, 0, ζ)": {"ζ = 0": [0, 0, 0, 75, 104, 107, 118, 121, 126, 134, 147, 156, 161, 166, 170, 172, 173, 179, 196, 216, 221, 227, 231, 236, 252, 261, 267, 305, 310, 321, 332, 338, 358, 364, 372, 398, 407, 411, 427, 458, 460, 484, 491, 495, 522, 523, 544, 553, 554, 563, 577, 579, 632, 637, 667, 697, 872, 876, 926, 932, 935, 942, 950, 950, 1004, 1054, 1088, 1093, 1116, 1116, 1168, 1186], "ζ = 1/4*": [28, 41, 66, 76, 95, 106, 111, 116, 118, 143, 147, 149, 157, 162, 170, 172, 179, 190, 191, 212, 220, 221, 235, 236, 254, 255, 274, 307, 309, 324, 326, 342, 353, 366, 371, 400, 410, 415, 426, 448, 464, 483, 489, 492, 523, 525, 540, 544, 555, 565, 577, 579, 638, 649, 663, 692, 873, 876, 927, 932, 936, 940, 949, 950, 1012, 1048, 1091, 1093, 1113, 1117, 1172, 1181], "ζ = 1/2": [59, 59, 74, 74, 108, 108, 111, 111, 123, 123, 150, 150, 153, 153, 170, 170, 182, 182, 210, 210, 215, 215, 234, 234, 252, 252, 296, 296, 313, 313, 332, 332, 365, 365, 383, 383, 419, 419, 429, 429, 476, 476, 488, 488, 530, 530, 531, 531, 561, 561, 578, 578, 650, 650, 675, 675, 874, 874, 931, 931, 937, 937, 950, 950, 1031, 1031, 1093, 1093, 1116, 1116, 1175, 1175]}}, "density_of_states": {"bin_width_cm-1": 100, "percent_of_modes": [6, 18, 15, 11, 10, 11, 6, 0, 3, 8, 6, 6]}, "mean_frequency_cm-1": 479, "mean_frequency_by_element_cm-1": {"Sr": 122, "Pd": 270, "P": 621, "O": 514}, "debye_temperature_of_the_mean_frequency_K": 918, "widest_gap_cm-1": 175, "branch_groups": [{"branches": 44, "range_cm-1": [0, 503], "kinetic_energy_percent": {"O": 63, "Sr": 14, "Pd": 12, "P": 11}}, {"branches": 8, "range_cm-1": [517, 603], "kinetic_energy_percent": {"O": 75, "P": 20}}, {"branches": 4, "range_cm-1": [628, 697], "kinetic_energy_percent": {"O": 74, "P": 21}}, {"branches": 16, "range_cm-1": [872, 1190], "kinetic_energy_percent": {"O": 72, "P": 28}}], "zero_point_energy_meV_per_atom": 89.0, "vibrational_free_energy_meV_per_atom": {"50 K": 89, "100 K": 88, "200 K": 80, "298 K": 66, "600 K": -9, "1000 K": -160}, "vibrational_entropy_J_per_K_mol_atoms": {"50 K": 1.1, "100 K": 4.1, "200 K": 10.8, "298 K": 16.6, "600 K": 30.1, "1000 K": 41.8}, "isochoric_heat_capacity_J_per_K_mol_atoms": {"50 K": 2.5, "100 K": 6.7, "200 K": 12.7, "298 K": 16.5, "600 K": 21.7, "1000 K": 23.6}, "isochoric_specific_heat_at_298_K_J_per_g_K": 0.514, "mean_on_site_force_constant_N_per_m": {"Sr": 91, "Pd": 622, "P": 936, "O": 342}, "rms_displacement_along_one_axis_at_298_K_Å": {"Sr": 0.093, "Pd": 0.063, "P": 0.07, "O": 0.093}, "rms_displacement_along_one_axis_at_0_K_Å": {"Sr": 0.043, "Pd": 0.03, "P": 0.04, "O": 0.057}, "rms_displacement_by_axis_at_298_K_Å": {"Sr": {"a": 0.091, "b": 0.098, "c": 0.1}, "Pd": {"a": 0.067, "b": 0.056, "c": 0.065}, "P": {"a": 0.077, "b": 0.064, "c": 0.072}, "O": {"a": 0.091, "b": 0.094, "c": 0.095}}}, "ground_state": {"method": "r²SCAN", "program": "dft", "energy_above_hull_meV_per_atom": 4, "magnetic_order": "none"}, "notes_on_the_results": {"notes": ["The optical frequencies at Γ are without the shift of the longitudinal modes, which takes none above the highest.", "The zone's boundary is listed only where a wave doubles the cell. The softest mode there has 40% of its kinetic energy on Pd, 37% on O and 18% on P, and moves the atoms mostly along c."]}, "run_times": {"this_property": ["r²SCAN single point, 172 runs: from 9 s (24 atoms, 80 k-points) to 38 s (48 atoms, 40 k-points) on 16 vCPUs (AMD EPYC), summing to 71 min.", "r²SCAN DFPT permittivity and Born charges with their ground state (24 atoms, 48 k-points, further k-points of its own for the field's response): 27 s on 16 vCPUs (AMD EPYC).", "phonopy, phonon spectrum and thermal properties from given force constants (24 atoms): 15 s on 4 vCPUs (AMD EPYC).", "phonopy, phonon density of states from given force constants (24 atoms): 7 s on 4 vCPUs (AMD EPYC).", "phonopy, phonon dispersion from given force constants (24 atoms): 2 s on 4 vCPUs (AMD EPYC).", "Together these used 19 vCPU-hours."]}}